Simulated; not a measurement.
{"formula": "La2PdPtAl2", "space_group": "Pmc2_1", "property": "Bader charges", "method": {"name": "r²SCAN, with Bader's analysis of the density", "program": "our DFT code", "known_error": "In our tests on over 100 crystals, our DFT code's and VASP's mean charges of an element differed by 0.01 e in the median, and by about 0.3 e at most, in perchlorates, where our DFT code's match a calculation with all the electrons."}, "notes": ["A Bader charge is not an oxidation state: in a salt it's usually smaller, and in an alloy it also counts how the atoms share the space.", "Our own script averages the atoms' charges, and gives any maximum of the density on a bond between two like atoms of a non-metal or metalloid to those atoms.", "Electrons between the atoms, as in an electride, count as an atom's unless the density has a maximum there.", "The values leave out spin–orbit coupling."], "values": {"mean_charges_e": {"La": 1.38, "Pd": -1.99, "Pt": -2.74, "Al": 0.98}, "mean_basin_volumes_Å3": {"La": 22.1, "Pd": 28.2, "Pt": 32.7, "Al": 13.1}}, "structure": {"cell": {"a": 4.591, "b": 7.827, "c": 7.305}, "sites": [["La", "2a", 0, 0.0799, 0], ["La", "2b", 0.5, 0.4269, 0.0838], ["Pd", "2a", 0, 0.3686, 0.7532], ["Pt", "2b", 0.5, 0.1315, 0.3285], ["Al", "2a", 0, 0.3106, 0.4028], ["Al", "2b", 0.5, 0.1794, 0.6784]], "relaxed_in": "r²SCAN", "starting_structure": "a guess, made by putting other elements into another crystal's structure, and relaxing or resizing it with learned potentials"}, "ground_state": {"method": "r²SCAN", "program": "our DFT code", "energy_above_hull_meV_per_atom": 0, "magnetic_order": "none"}, "run_times": {"this_property": ["Our DFT code, r²SCAN single point with Bader charges (12 atoms, 320 k-points): 67 s on 4 vCPUs (AMD EPYC)."]}}